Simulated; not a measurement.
{"reaction": "MoH2Cp2 + Si(OH)3(Si(OH)3) → MoH(Si(OH)3)Cp2 + SiH(OH)3", "site": "Si(OH)3(Si(OH)3) stands for an oxygen vacancy, which is an Si–Si bond. The surface is silica.", "what": "Exchange. It breaks Mo–H and Si–Si, and makes Mo–Si and Si–H.", "abbreviations": {"Cp": "cyclopentadienyl, C5H5"}, "about": "In area-selective deposition, unwanted growth often starts at a few sites or flaws of the surface that should stay bare. This is one first reaction at such a site, of a precursor, a fragment of one, an inhibitor, a co-reactant or a by-product. The second reactant is a small molecule that stands for one site of a surface, and its other groups only cap the bonds that would go on into the solid. It's free in the gas, so it lacks the solid's stiffness, crowding and neighbouring sites, and a cap that bends round and binds can set a value or a trend. Each molecule is taken as a monomer, though some dimerise, as many of Al's do. The entropies and rates are those of two free molecules, so they don't give a chance of sticking to a surface. The reaction was listed by rule, so the same pair may react faster in another way, and its molecules may never have been made. A complex may be held by a cap, and needn't be the lowest. Formulas show which atoms were joined at the start, and no multiple bonds.", "method": {"program": "PySCF 2.15.1, in Gaussian basis sets with density fitting. Elements beyond Kr have scalar-relativistic core potentials, and lighter ones no relativity.", "search": "The learned potential OrbMol-v2 searched each molecule's shapes, conformers and spins. It sought the path from random guesses with the bonds half made, and by drawing the free molecules together, and followed each saddle down on both sides. Isomers of one complex are taken to interconvert freely.", "structures": "The lowest few forms of each molecule and the lowest path's saddles were relaxed in ωB97X-D3(BJ), in def2-TZVP with def2-SVP on C and H. So were that path's intermediates, and the reactants' complex and the deepest one where the potential binds them by over 34 kJ/mol, in one whole spin. That functional also gave the harmonic vibrations (by finite differences), the dipoles, the Mayer bond orders and the Hirshfeld charges, whose free atoms are spherical, spin-restricted Hartree–Fock ones.", "energies": "Single points on those structures in def2-TZVPD, with no counterpoise correction. ωB97M-V is the main method, and each molecule has the spin that is lowest in it. Open shells are unrestricted, and so is a singlet saddle, pair's complex or molecule with a partly filled d shell, where ωB97X-D3(BJ) finds that lower. Those states were tested for stability only in that functional, from which the others start. The d⁰ molecules of Cr, Ru and Os were tested too, unless a doubt says otherwise, but are taken as open shells only where all four functionals prefer that by 8 kJ/mol or more, since exact exchange favours it. Other singlet molecules are restricted and untested. r²SCAN has no exact exchange, and usually puts barriers too low. Spin–orbit coupling is left out, but for the levels of free O, OH and halogen atoms, which are from separate first-order PBE0 runs in our DFT code.", "thermal_terms": "Ideal gases at 1 bar, of rigid rotors with unscaled harmonic vibrations, each in one conformer. The entropy of modes under about 100 cm⁻¹ is damped by Grimme's formula. All the methods share these terms."}, "known_errors": ["Against measurements on small molecules, ωB97M-V missed three of our five marks. Its reaction enthalpies are off by 7 kJ/mol on average (8%) in 27 cases with no transition metal, which passed, and by 20 (24%) in 14 with one, which missed. Its 16 rates of abstraction are off threefold on average, which passed. Its 12 other rates are off twentyfold, and their changes between like cases by 106%, which missed. The worst are its only two of transition metals: Ti(NMe2)4 with NH3 is ten million times too slow, for no known reason, and Fe(CO)4 with H2, which changes spin, 20,000 times too fast. Its 20 activation energies are off by 7 kJ/mol (42%), which missed. In that order CCSD(T), which lacks that Ti case, is off by 6%, 16%, elevenfold, eightfold and 21%. Four more cases have no calculated rate. Nearly all the rates are of silanes and germanes, and none is of Mo, W, Ru, Rh or Ir, nor of an exchange between centres, a silylation, an addition to an oxo or a transfer of O.", "In 47 random cases with a rate, most of them small, a separate search from other random starts gave one over ten times higher in 1 (2%), by 300,000 times, and over ten times lower in 2.", "DFT refines only the potential's lowest saddle for a stage, unless that fails. ", "No site's model was checked against a measurement on a surface. So a small difference between two sites may be chance."], "molecules": {"MoH2Cp2": {"spin": "singlet", "reacting_bonds": ["Mo–H 1.67 Å, order 0.84"], "charges_e": ["Mo +0.35"], "dipole_D": 1.38, "symmetry_number": 2}, "Si(OH)3(Si(OH)3)": {"spin": "singlet", "reacting_bonds": ["Si–Si 2.32 Å, order 0.88"], "charges_e": ["Si +0.42"], "dipole_D": 0.12, "symmetry_number": 2}, "MoH(Si(OH)3)Cp2": {"spin": "singlet", "reacting_bonds": ["Mo–Si 2.46 Å, order 0.90"], "charges_e": ["Mo +0.32"], "dipole_D": 1.68, "symmetry_number": 1}, "SiH(OH)3": {"spin": "singlet", "reacting_bonds": ["Si–H 1.48 Å, order 0.96"], "charges_e": ["Si +0.51"], "dipole_D": 1.63, "symmetry_number": 1}}, "reaction_enthalpy_at_298_K_kJ_mol": {"ωB97M-V": -62.8, "PW6B95-D3(BJ)": -60.0, "PBE0-D3(BJ)": -49.7, "r²SCAN-D4": -43.9, "range": "18.9 kJ/mol, 35% of their mean size", "signs": "agree"}, "of_which_zero_point_kJ_mol": 2.5, "reaction_entropy_at_298_K_J_mol_K": 3.4, "ωB97M-V_reaction_free_energy_at_1_bar_kJ_mol": {"100 °C": -64.1, "200 °C": -64.6, "300 °C": -65.1, "400 °C": -65.5}, "paths": [{"whole_spin": "singlet", "tries": 608, "path": "The lowest found, which DFT didn't confirm whole, so it has no rate. A lower one may exist.", "stages": [{"saddle_between": "an intermediate that of the reacting bonds has only the old Mo–H and the new Mo–Si and the products' complex, by descents in DFT", "imaginary_mode_cm-1": "110i", "enthalpy_over_the_free_reactants_at_298_K_kJ_mol": {"signs": "agree"}, "of_which_zero_point_kJ_mol": 7.2, "entropy_at_298_K_J_mol_K": -209.9, "parting": ["Mo–H 1.74 Å, order 0.57", "Si–Si 3.24 Å, order 0.04"], "forming": ["Mo–Si 2.46 Å, order 0.90", "Si–H 1.74 Å, order 0.35"], "other_bonds_between_the_two": ["Mo–Si 2.58 Å, order 0.70"], "charge_on_the_first_reactants_atoms_e": 0.29, "structure_Å": "Mo 0.00 0.00 0.00; C -0.52 -3.04 0.47; H -1.39 -3.41 1.02; C 0.81 -3.30 0.79; H 1.16 -3.84 1.67; C 1.61 -2.56 -0.10; H 2.71 -2.51 -0.08; C 0.79 -1.89 -1.06; H 1.12 -1.54 -2.03; C -0.58 -2.15 -0.67; H -1.44 -2.09 -1.33; C 1.95 1.13 -0.41; H 2.82 0.58 -0.76; C 1.60 1.34 0.95; H 2.16 1.02 1.82; C 0.36 2.05 0.98; H -0.15 2.40 1.87; C -0.06 2.24 -0.37; H -0.93 2.81 -0.69; C 0.93 1.68 -1.23; H 0.92 1.70 -2.32; H -0.68 0.00 -1.54; H 0.49 -0.87 1.42; O -2.76 1.57 -1.66; H -3.10 1.05 -2.39; Si -2.35 0.66 -0.32; O -2.87 1.69 0.92; H -3.64 2.20 0.66; O -3.40 -0.62 -0.44; H -3.33 -1.23 0.31; Si -0.94 -0.50 2.36; O -0.54 0.73 3.41; H -1.27 1.32 3.62; O -2.60 -0.65 2.39; H -3.04 0.17 2.12; O -0.48 -1.89 3.14; H -0.95 -2.01 3.97"}], "lowest_complexes_found": [{"what": "the products' complex", "enthalpy_over_the_free_reactants_at_298_K_kJ_mol": {"ωB97M-V": -119.2, "PW6B95-D3(BJ)": -115.7, "PBE0-D3(BJ)": -109.2, "r²SCAN-D4": -101.2, "range": "18.0 kJ/mol, 16% of their mean size", "signs": "agree"}, "entropy_at_298_K_J_mol_K": -191.6, "parting": ["Mo–H 3.98 Å, order 0.00", "Si–Si 4.20 Å, order 0.00"], "forming": ["Mo–Si 2.46 Å, order 0.92", "Si–H 1.47 Å, order 0.96"], "charge_on_the_first_reactants_atoms_e": 0.18}, {"what": "the reactants' complex", "enthalpy_over_the_free_reactants_at_298_K_kJ_mol": {"ωB97M-V": -53.0, "PW6B95-D3(BJ)": -50.7, "PBE0-D3(BJ)": -57.6, "r²SCAN-D4": -52.7, "range": "6.9 kJ/mol, 13% of their mean size", "signs": "agree"}, "entropy_at_298_K_J_mol_K": -180.7, "parting": ["Mo–H 1.66 Å, order 0.80", "Si–Si 2.33 Å, order 0.87"], "forming": ["Mo–Si 4.43 Å, order 0.00", "Si–H 2.87 Å, order 0.02"], "charge_on_the_first_reactants_atoms_e": 0.16}]}], "doubts": ["Some of these results are doubtful; see the notes after them."], "notes_on_the_results": {"doubts": ["On the potential the singlet saddle's descent towards the reactants stops in a strained form, about 98 kJ/mol over them. The way between the two wasn't sought, so the barrier may be higher.", "In DFT the singlet path stops at an intermediate, and the rest of the way wasn't followed, so a higher saddle may have been missed."]}, "run_times": ["search over shapes, conformers and spins, with the learned potential OrbMol-v2, 3 runs (8 to 23 atoms): 24 to 127 s each on 4 vCPUs (AMD EPYC, Intel Xeon).", "ωB97X-D3(BJ) relaxations and vibrations, and single points in four functionals, in PySCF, 2 runs (14 to 23 atoms): 511 to 2,501 s each on 8 vCPUs (AMD EPYC).", "search over shapes, conformers and spins, with the learned potential OrbMol-v2 (29 atoms): 256 s on 16 vCPUs (Intel Xeon).", "ωB97X-D3(BJ) relaxations and vibrations, and single points in four functionals, in PySCF (29 atoms): 7,100 s on 16 vCPUs (AMD EPYC).", "ωB97X-D3(BJ) relaxations and vibrations, and single points in four functionals, in PySCF (8 atoms): 155 s on 4 vCPUs (Intel Xeon).", "search for a reaction's path, with the learned potential OrbMol-v2, 2 runs (37 atoms): 10,785 to 12,254 s each on 16 vCPUs (AMD EPYC).", "ωB97X-D3(BJ) saddle search and vibrations, and single points in four functionals, in PySCF (37 atoms): 52,305 s on 32 vCPUs (Intel Xeon).", "ωB97X-D3(BJ) relaxation of a complex, its vibrations, and single points in four functionals, in PySCF, 2 runs (37 atoms): 10,172 to 11,095 s each on 32 vCPUs (AMD EPYC)."]}